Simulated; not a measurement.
{"property": "nucleation of a metal on a surface: a small cluster, flat against heaped", "metal": "Al", "atoms": 2, "substrate": "bare TiC(100)", "series": ["Al clusters on bare TiC(100), by the number of atoms", "Clusters of 2 atoms on bare TiC(100), by the metal", "Clusters of 2 Al atoms, by the substrate"], "slab": "The slab was cut from the bulk crystal, with 4 atomic layers. The lowest 2 are held at the bulk's places. Its cell has 104 atoms. ", "method": "Plane-wave PAW DFT, with a dipole correction, a 3×3 k-mesh and 0.15 eV of Gaussian smearing, from which the energies are extrapolated to none. r²SCAN+rVV10 (cutoff 450 eV) chose the structures. RPBE (420 eV) and PBEsol (420 eV) relaxed those again wherever they give a value, with no wider search. All are on r²SCAN+rVV10's lattice. In the DFT code each final energy had a search for lower electronic states with collinear spins, which doesn't try every magnetic order. There is no spin–orbit, zero-point or thermal term, and no vibrations were calculated. The free atom is in each method's lowest state, which needn't be the real atom's.", "search": "The learned potentials PET-MAD-S v1.6.0 and PET-OMat-S v1.0.0 (with D3) and a third one relaxed 350 random, grown and altered starts, and any that split or came within 4.3 Å of its periodic image was dropped. r²SCAN+rVV10 at 450 eV on a 2×2 k-mesh shifted off Γ began to relax 8 of their low structures, and went on with 3, of which 2 had the full settings. A potential also chose some of the relaxations' steps, but every structure here ends on DFT's own forces (at most 0.06 eV/Å, or 0.08 in the other relaxed methods).", "definitions": "A cluster is heaped if an atom sits on top of others, or stands over 1.2 Å above one and clearly further from the slab, so an upright one counts. Any other is called flat, and can be tilted, puckered or even three-dimensional. Either may be a saddle. One under which a bond of the slab has parted counts apart, as reacted. Reactions, alloying and defects weren't searched for. But for their difference, the energies are of the lower of flat and heaped, and a positive binding is a gain.", "known_errors": "This method missed our own marks against measurements. In r²SCAN+rVV10, dimers' binding on metals had a median error of 47% (0.09 eV; always guessing the measured median gives 34%), too strong in 6 of 14, with the right sign in 10 of 11 changes over 0.1 eV. Lone atoms' binding, nearly all on metals, had a median error of 26% (0.53 eV; always guessing the measured median gives 15%), too strong in 21 of 26, with the right sign in 48 of 62 changes over 0.1 eV. Whether the flat cluster of six is the lower gave the observed wetting in 50 of 59 pairs, and wrongly said 'wets' in 9 and 'does not wet' in 0, while guessing that metals alone are wetted gets 50. No nitride, silica or passivated face was among these. A search of twice the effort from another seed, on 25 random pairs of this sort, ended over 0.1 eV lower for 8 of 129 structures and as much higher for 1 (by at most 1.2 eV, or 11% of that one's binding against free atoms). It found 6 forms that the first hadn't, and missed 3. With a denser mesh (and a metal one layer thicker) or a wider sheet, the binding per atom of 12 clusters of four against free atoms moved by at most 0.09 eV (2%). Heaped less flat moved by at most 0.11 eV (10% of its mean size), but for one case whose new search missed the lowest heap, by 2.0 eV.", "energies_eV": {"binding per atom, against lone adatoms": {"r²SCAN+rVV10": 0.25, "RPBE": 0.18, "PBEsol": 0.23}, "binding of the last atom, against a lone adatom": {"r²SCAN+rVV10": 0.5, "RPBE": 0.35, "PBEsol": 0.46}, "energy per atom over the bulk metal": {"r²SCAN+rVV10": 0.61, "RPBE": 0.72, "PBEsol": 0.67}, "binding per atom, against free atoms": {"r²SCAN+rVV10": 3.12, "RPBE": 2.44, "PBEsol": 3.14}}, "agreement_on_the_sign": {"binding per atom, against lone adatoms": "all 3 methods agree"}, "forms_not_found": {"heaped": "The potentials' search gave no heaped structure, so DFT tried none."}, "structures_in_r²SCAN+rVV10": {"surface_cell_ang": [[11.02, 0.0], [0.0, 11.02]], "flat": {"shape": "a line", "raised_atoms": 0, "distances_between_neighbours_ang": [2.58], "each_atom's_nearest_in_the_slab_ang": ["C 1.95", "C 1.95"], "heights_over_the_clean_slab's_highest_atom_but_H_ang": [1.97, 1.97], "largest_move_of_a_slab_atom_but_H_ang": 0.07, "atoms'_Hirshfeld_moments_muB": [-0.7, -0.7], "moment_of_the_cell_muB": -2.4, "work_function_eV": 4.39, "binding_within_the_cluster_lifted_off_and_frozen_eV": 1.66, "binding_of_that_frozen_cluster_to_the_slab_eV": 4.59, "distance_to_its_periodic_image_ang": 9.0, "atoms_from_its_middle_ang": ["Al 1.07 -0.72 0.00", "Al -1.07 0.72 0.00"], "nearest_slab_atoms_ang": ["C 1.30 -0.87 -1.93", "C -1.30 0.86 -1.93", "Ti -0.89 -1.33 -2.08", "Ti 0.89 1.33 -2.08", "Ti -1.71 3.00 -2.07", "Ti -3.42 0.42 -2.07", "Ti 3.42 -0.42 -2.07", "Ti 1.71 -3.00 -2.07"]}}, "lone_adatom": {"binding_against_the_free_atom_eV": {"r²SCAN+rVV10": 2.88, "RPBE": 2.26, "PBEsol": 2.91}, "in_r²SCAN+rVV10": {"each_atom's_nearest_in_the_slab_ang": ["C 1.98"], "heights_over_the_clean_slab's_highest_atom_but_H_ang": [2.08], "largest_move_of_a_slab_atom_but_H_ang": 0.1, "bader_charge_e": 0.75, "atoms'_Hirshfeld_moments_muB": [0.0], "moment_of_the_cell_muB": 0.0, "work_function_eV": 4.59}}, "free_atom's_unpaired_electrons": {"r²SCAN+rVV10": 1.0, "RPBE": 1.0, "PBEsol": 1.0}, "bulk_metal_cohesive_energy_eV": {"r²SCAN+rVV10": 3.74, "RPBE": 3.16, "PBEsol": 3.81}, "clean_slab_in_r²SCAN+rVV10": {"work_function_eV": 4.5}, "run_times": ["relaxations with a learned potential, and not DFT, 4 runs (105 to 106 atoms): 1 to 15 s each on one shared H100.", "search for a cluster's structures on the learned potential PET-MAD-S v1.6.0, 2 runs (105 to 106 atoms): 184 to 363 s each on 8 vCPUs (AMD EPYC).", "search for a cluster's structures on the learned potential PET-OMat-S v1.0.0, 2 runs (105 to 106 atoms): 99 to 249 s each on 8 vCPUs (AMD EPYC).", "r²SCAN+rVV10 points of a first look at a cluster, in the DFT code, 3 runs (105 to 106 atoms): 74 to 172 s each on 8 vCPUs (AMD EPYC, AMD EPYC 9755).", "r²SCAN+rVV10 points of a first look at a cluster (first steps chosen on PET-MAD-S v1.6.0, corrected to them), in the DFT code, 3 runs (105 to 106 atoms): 102 to 302 s each on 8 vCPUs (AMD EPYC 9755, Intel Xeon).", "r²SCAN+rVV10 points of a first look at a cluster (first steps chosen on PET-OMat-S v1.0.0, corrected to them), in the DFT code, 6 runs (105 to 106 atoms): 84 to 192 s each on 8 vCPUs (AMD EPYC, AMD EPYC 9755, Intel Xeon).", "r²SCAN+rVV10 points that relax a cluster (first steps chosen on PET-OMat-S v1.0.0, corrected to them), in the DFT code (106 atoms): 203 s on 8 vCPUs (AMD EPYC).", "r²SCAN+rVV10 points that relax a cluster, with the search for lower states (first steps chosen on PET-OMat-S v1.0.0, corrected to them), in the DFT code, 2 runs (105 to 106 atoms): 568 to 2,330 s each on 32 vCPUs (AMD EPYC, AMD EPYC 9755).", "r²SCAN+rVV10 points that relax a cluster, with the search for lower states (first steps chosen on PET-MAD-S v1.6.0, corrected to them), in the DFT code (106 atoms): 2,820 s on 32 vCPUs (AMD EPYC).", "RPBE points that relax a cluster, with the search for lower states (first steps chosen on PET-MAD-S v1.6.0, corrected to them), in the DFT code (106 atoms): 607 s on 32 vCPUs (AMD EPYC).", "PBEsol points that relax a cluster, with the search for lower states (first steps chosen on PET-MAD-S v1.6.0, corrected to them), in the DFT code (106 atoms): 310 s on 32 vCPUs (Intel Xeon).", "r²SCAN+rVV10 single points of a cluster lifted off its slab, with the search for lower states, in the DFT code (2 atoms): 83 s on 8 vCPUs (Intel Xeon).", "r²SCAN+rVV10 relaxation of a clean slab (104 atoms): 403 s on 16 vCPUs (AMD EPYC).", "test of whether clusters break a slab's bonds, on the learned potential PET-MAD-S v1.6.0 (108 atoms): 121 s on 4 vCPUs (AMD EPYC).", "test of whether clusters break a slab's bonds, on the learned potential PET-OMat-S v1.0.0 (108 atoms): 95 s on 4 vCPUs (AMD EPYC).", "drawing of a cluster's random starts, 14 runs (105 to 110 atoms): 2 to 5 s each on 4 vCPUs (AMD EPYC, Intel Xeon).", "RPBE relaxation of a clean slab, 2 runs (104 atoms): 24 to 392 s each on 16 vCPUs (AMD EPYC).", "RPBE points that relax a cluster, with the search for lower states (first steps chosen on PET-OMat-S v1.0.0, corrected to them), in the DFT code (105 atoms): 310 s on 32 vCPUs (AMD EPYC 9755).", "PBEsol relaxation of a clean slab, 2 runs (104 atoms): 23 to 453 s each on 16 vCPUs (AMD EPYC).", "PBEsol points that relax a cluster, with the search for lower states (first steps chosen on PET-OMat-S v1.0.0, corrected to them), in the DFT code (105 atoms): 175 s on 32 vCPUs (AMD EPYC).", "r²SCAN+rVV10 single point of a clean slab, with the search for lower states, in the DFT code (104 atoms): 398 s on 16 vCPUs (AMD EPYC).", "r²SCAN+rVV10 states of a free atom in the DFT code (1 atoms): 222 s on 8 vCPUs (AMD EPYC).", "r²SCAN+rVV10 relaxation of a bulk metal in the DFT code (1 atoms): 7 s on 8 vCPUs (AMD EPYC).", "RPBE single point of a clean slab, with the search for lower states, in the DFT code (104 atoms): 231 s on 16 vCPUs (AMD EPYC).", "RPBE states of a free atom in the DFT code (1 atoms): 41 s on 8 vCPUs (AMD EPYC).", "RPBE relaxation of a bulk metal in the DFT code (1 atoms): 6 s on 8 vCPUs (AMD EPYC).", "PBEsol single point of a clean slab, with the search for lower states, in the DFT code (104 atoms): 243 s on 16 vCPUs (AMD EPYC).", "PBEsol states of a free atom in the DFT code (1 atoms): 65 s on 8 vCPUs (AMD EPYC).", "PBEsol relaxation of a bulk metal in the DFT code (1 atoms): 5 s on 8 vCPUs (AMD EPYC)."]}